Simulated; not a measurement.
{"formula": "GeSb6Te10", "space_group": "R-3m", "property": "Bader charges", "method": {"name": "r²SCAN+rVV10, with Bader's analysis of the density", "program": "our DFT code", "known_error": "In our tests on over 100 crystals, our DFT code's and VASP's mean charges of an element differed by 0.01 e in the median, and by about 0.3 e at most, in perchlorates, where our DFT code's match a calculation with all the electrons."}, "notes": ["Sites are numbered by element in the order of the structure's list, and are given only where an element's atoms differ by 0.05 e or more.", "A Bader charge is not an oxidation state: in a salt it's usually smaller, and in an alloy it also counts how the atoms share the space.", "Our own script averages the atoms' charges, and gives any maximum of the density on a bond between two like atoms of a non-metal or metalloid to those atoms.", "The values leave out spin–orbit coupling.", "The remaining notes are on the crystal's structure and ground state.", "Without spin–orbit coupling, a narrow gap in r²SCAN+rVV10 of a compound of Sb, Te, Hg or Tl can be too wide as well as too narrow.", "With spin–orbit coupling a gap in r²SCAN+rVV10 is usually too narrow, so it needn't be nearer the real one than the gap without."], "structure": {"cell": {"a": 4.275, "c": 103.187}, "sites": [["Ge", "3a", 0, 0, 0], ["Sb", "6c", 0, 0, 0.236], ["Sb", "6c", 0, 0, 0.2977], ["Sb", "6c", 0, 0, 0.4691], ["Te", "6c", 0, 0, 0.052], ["Te", "6c", 0, 0, 0.1166], ["Te", "6c", 0, 0, 0.1811], ["Te", "6c", 0, 0, 0.3495], ["Te", "6c", 0, 0, 0.4142]], "relaxed_in": "r²SCAN+rVV10", "starting_structure": "a guess, made by putting other elements into another crystal's structure, and relaxing or resizing it with learned potentials"}, "values": {"mean_charges_e": {"Ge": 0.44, "Sb": 0.6, "Te": -0.4}, "charges_of_unlike_sites_e": {"Te1": -0.34, "Te2": -0.5, "Te3": -0.35, "Te4": -0.47, "Te5": -0.35}, "mean_basin_volumes_Å3": {"Ge": 20.3, "Sb": 25.7, "Te": 37.0}}, "ground_state": {"method": "r²SCAN+rVV10", "program": "our DFT code", "energy_above_hull_meV_per_atom": 4, "magnetic_order": "none"}, "run_times": {"this_property": ["Our DFT code, r²SCAN+rVV10 single point with Bader charges (17 atoms, 100 k-points): 19 s on 16 vCPUs (AMD EPYC)."]}}